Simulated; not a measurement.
{"material": "Fd-3m La₂Zr₂O₇(110) on Fd-3m Bi₂Sn₂O₇(110)", "family": "junctions of semiconductors and insulators", "design": {"substrate": "Bi2Sn2O7", "film": "La2Zr2O7", "fit": 1}, "method": "One abrupt interface between two stoichiometric slabs in vacuum, at 0 K, with the film strained to the substrate. Indices are on the axes of each space group's standard setting. Each crystal was relaxed beforehand in r²SCAN+rVV10 in VASP. The learned potential PET-MAD ranked its faces and endings, and with D3 chose the arrangement, and but for magnetic metals and some other magnets set the film's thinning and inner displacements and each slab's far face, which DFT holds as they are. r²SCAN+rVV10 in our DFT code (PAW, 480 eV, dipole correction) relaxed up to 6 Å on each side of the interface, and the same atoms of each slab alone, for up to three pairs of endings. The values are those of the pair with the highest work of separation less the cost of its two cuts, which is the potential's less what the bare slabs gain in DFT. Band edges are those of the unstrained bulk crystals in HSE06, plus any spin–orbit shift, lined up by the atoms' potentials in each slab's middle, and followed to the interface along any field there. The spin–orbit shifts of Bi₂Sn₂O₇ are HSE06's own, on that build. They're how far the whole zone's edges move, against the mean potential, when the coupling is turned on. The spin–orbit shifts of La₂Zr₂O₇ are from r²SCAN in VASP.", "check_against_measurements": {"summary": "The valence offsets were compared with published measurements on 103 pairs, whatever face was measured, and the conduction offsets on 40, many of them derived from measured gaps. They were 0.91 and 0.93 eV off (root mean square). Half of the valence offsets were within 0.38 eV, but 19 missed by over 1 eV, and the worst by 3.9 eV. Sorted afterwards, those with a face that is said to be made neutral by a partly filled plane, or with a warning of a field, did no better than predicting no change, and those with a gap of over 6 eV were about 1.2 eV off. The work and the dipole are unchecked. About a fifth of the library was added after this comparison: most of its magnets, ordered alloys and semimetals, every crystal of over 24 atoms, and those with Pr, Nd or a noble gas.", "properties": {"valence offset": {"bar": "missed, with a mean error in a change of 0.92 eV, against a bar of 0.35 and 1.76 for predicting no change", "least_change_taken_as_resolved": "0.95 eV"}, "conduction offset": {"bar": "missed, with a mean error in a change of 0.70 eV, against a bar of 0.35 and 1.42 for predicting no change", "least_change_taken_as_resolved": "0.95 eV"}}}, "known_limit": "Our DFT code often warns that a k-mesh, which is shifted off Γ, lacks the crystal's symmetry. For 107 bulk crystals with that warning, the HSE06 gaps were within 0.1 eV of VASP's. Its effect on the slabs is untested.", "warnings": ["Nothing tests how far the two crystals would react in time, or whether this interface could be grown. Other faces, endings or oxygen contents can give very different values."], "caution": "Some of these results are doubtful; see the notes after them.", "substrate": {"formula": "Bi2Sn2O7", "space_group": "Fd-3m", "lattice_lengths_A": [10.61, 10.61, 10.61], "face": "(110)", "cells_in_the_ending": 1, "outer_planes_before_relaxing": "O₂, BiSn at 0.3 Å, O₂ at 0.7 Å, Bi₂Sn₂O₆ at 2.2 Å (the cut goes through a plane of O₄, and leaves it partly filled, with O₂)", "on_the_relaxed_bare_face": "each element's outermost atom lies at a depth of 0.0 Å for O, 0.4 Å for Bi and 0.6 Å for Sn", "hse06_gap_eV": 3.37, "r2scan_rvv10_gap_without_spin_orbit_coupling_eV": 3.09, "spin_orbit_coupling_included": true, "bare_ionisation_energy_eV": 7.22, "bare_electron_affinity_eV": 3.84}, "film": {"formula": "La2Zr2O7", "space_group": "Fd-3m", "lattice_lengths_A": [10.784, 10.784, 10.784], "face": "(110)", "cells_in_the_ending": 1, "outer_planes_before_relaxing": "O₂, LaZr at 0.3 Å, O₂ at 0.7 Å, La₂Zr₂O₆ at 2.2 Å (the cut goes through a plane of O₄, and leaves it partly filled, with O₂)", "on_the_relaxed_bare_face": "each element's outermost atom lies at a depth of 0.0 Å for O, 0.2 Å for La and 0.3 Å for Zr", "note": "The lattice lengths are the unstrained crystal's, and the bare levels the strained film's.", "hse06_gap_eV": 5.55, "r2scan_rvv10_gap_without_spin_orbit_coupling_eV": 4.49, "spin_orbit_coupling_included": true, "bare_ionisation_energy_eV": 6.63, "bare_electron_affinity_eV": 1.08}, "fit": "1 cell of La₂Zr₂O₇(110) on 1 of Bi₂Sn₂O₇(110), with [1-10] along [1-10], in 79.6 Å² and 220 atoms; the film is strained by −1.6% and −1.6% in the plane and +1.4% along its normal", "values": {"valence_offset_eV": -0.63, "conduction_offset_eV": 1.54, "work_of_separation_J_per_m2": 2.59, "shortest_distance_across_A": 2.04, "interface_dipole_eV": -1.22, "alignment": "straddling (type I), with the lower conduction edge in Bi₂Sn₂O₇ and the higher valence edge in Bi₂Sn₂O₇"}, "standard_errors": {}, "definitions": {"valence_offset_eV": "The film's valence edge less the substrate's.", "conduction_offset_eV": "The film's conduction edge less the substrate's.", "work_of_separation_J_per_m2": "The energy to part the interface into two relaxed slabs, with the film still strained.", "shortest_distance_across_A": "The shortest distance between an atom of the substrate and one of the film.", "interface_dipole_eV": "How far joining raises the film's levels against the substrate's, from where a common vacuum level puts them."}, "search": ["the learned potential PET-MAD, with D3's dispersion, relaxed 32 placings, and has a work of separation of 2.57 J/m² for this one", "Bi₂Sn₂O₇ ends, before relaxing and in one cell of its face, in O₂, BiSn at 0.3 Å, O₂ at 0.7 Å, Bi₂Sn₂O₆ at 2.2 Å (the cut goes through a plane of O₄, and leaves it partly filled, with O₂)", "La₂Zr₂O₇ ends, before relaxing and in one cell of its face, in O₂, LaZr at 0.3 Å, O₂ at 0.7 Å, La₂Zr₂O₆ at 2.2 Å (the cut goes through a plane of O₄, and leaves it partly filled, with O₂)"], "other_endings": [], "bonding": "shortest distance across 2.04 Å (O–Sn, the film's atom first); contacts within 1.17 times their covalent radii and 0.7 Å of both atoms' shortest: O–Sn 3.8 per nm² at 2.04–2.07 Å, Zr–O 3.8 per nm² at 2.11–2.12 Å, O–Bi 2.5 per nm² at 2.31–2.46 Å, La–O 5.0 per nm² at 2.36–2.71 Å", "structure": {"cell_A": [[7.503, 0.0, 0.0], [0.0, 10.61, 0.0], [0.0, 0.0, 51.84]], "symbols": "O O Bi Sn O O Bi Bi Sn Sn O O O O O O O O O O Bi Bi Sn Sn O O O O Bi Bi Sn Sn O O O O O O O O O O Bi Bi Sn Sn O O O O Bi Bi Sn Sn O O O O O O O O O O Bi Bi Sn Sn O O O O Bi Bi Sn Sn O O O O O O O O O O Bi Bi Sn Sn O O O O Bi Bi Sn Sn O O O O O O O O Bi Sn O O O O La Zr O O La La Zr Zr O O O O O O O O O O La La Zr Zr O O O O La La Zr Zr O O O O O O O O O O La La Zr Zr O O O O La La Zr Zr O O O O O O O O O O La La Zr Zr O O O O La La Zr Zr O O O O O O O O O O La La Zr Zr O O O O La La Zr Zr O O O O O O O O La Zr O O", "substrate_atoms": 110, "positions_from_the_learned_potential_A": [[5.67, 8.4, 6.6], [1.16, 7.92, 6.53], [3.98, 9.72, 6.92], [7.35, 9.35, 7.08], [1.33, 0.12, 7.28], [5.92, 0.25, 7.34], [1.62, 6.99, 8.35], [5.4, 6.33, 9.03], [1.73, 1.24, 8.88], [5.66, 1.37, 8.99], [3.43, 8.52, 8.59], [7.38, 5.56, 8.95], [7.47, 2.26, 8.9], [3.71, 0.93, 8.47], [0.13, 8.5, 8.91], [4.08, 4.67, 8.8], [1.6, 10.59, 10.45], [2.17, 2.69, 10.28], [5.25, 2.57, 10.53], [5.96, 10.57, 10.39], [0.25, 4.08, 10.62], [3.64, 9.12, 10.82], [7.49, 9.26, 10.8], [3.76, 3.96, 10.69], [5.96, 7.95, 11.11], [5.23, 5.38, 11.07], [2.2, 5.23, 11.13], [1.6, 8.02, 11.14], [5.63, 1.33, 12.63], [1.88, 1.33, 12.63], [5.63, 6.63, 12.63], [1.88, 6.63, 12.63], [0.0, 2.65, 12.63], [3.75, 0.0, 12.63], [3.75, 7.49, 12.63], [0.0, 5.77, 12.63], [3.75, 3.12, 12.63], [0.0, 10.15, 12.63], [5.3, 5.31, 14.18], [5.95, 7.96, 14.18], [1.55, 7.96, 14.18], [2.2, 5.31, 14.18], [3.75, 9.28, 14.5], [0.0, 3.98, 14.5], [3.75, 3.98, 14.5], [0.0, 9.28, 14.5], [2.2, 2.65, 14.83], [1.55, 0.0, 14.83], [5.95, 0.0, 14.83], [5.3, 2.65, 14.83], [1.88, 6.63, 16.38], [5.63, 6.63, 16.38], [1.88, 1.33, 16.38], [5.63, 1.33, 16.38], [3.75, 7.96, 16.38], [0.0, 5.31, 16.38], [0.0, 2.19, 16.38], [3.75, 0.46, 16.38], [0.0, 8.42, 16.38], [3.75, 4.84, 16.38], [1.55, 0.0, 17.93], [2.2, 2.65, 17.93], [5.3, 2.65, 17.93], [5.95, 0.0, 17.93], [0.0, 3.98, 18.25], [3.75, 9.28, 18.25], [0.0, 9.28, 18.25], [3.75, 3.98, 18.25], [5.95, 7.96, 18.58], [5.3, 5.31, 18.58], [2.2, 5.31, 18.58], [1.55, 7.96, 18.58], [5.79, 1.12, 20.06], [2.04, 1.55, 20.12], [5.61, 6.64, 20.13], [1.88, 6.64, 20.11], [0.01, 2.68, 20.15], [3.79, 0.05, 20.15], [3.76, 7.48, 20.1], [0.0, 5.78, 20.15], [3.64, 3.15, 20.14], [7.38, 10.07, 20.15], [5.29, 5.2, 21.59], [6.02, 7.84, 21.77], [1.53, 7.92, 21.71], [2.3, 5.37, 21.69], [3.63, 9.47, 22.15], [7.2, 4.0, 21.98], [3.74, 3.93, 22.04], [7.49, 9.26, 22.04], [2.28, 2.55, 22.33], [1.55, 10.51, 22.46], [5.98, 10.61, 22.37], [5.33, 2.7, 22.43], [2.04, 6.44, 23.63], [5.81, 6.94, 23.95], [1.86, 1.33, 23.94], [5.65, 1.3, 23.94], [3.71, 8.03, 23.93], [7.48, 5.39, 23.86], [0.01, 2.17, 23.94], [3.75, 0.48, 23.86], [7.41, 8.49, 23.96], [3.6, 4.75, 23.91], [1.59, 10.57, 25.49], [6.0, 0.05, 25.51], [3.46, 9.15, 25.92], [7.48, 9.32, 25.86], [6.05, 7.91, 26.18], [1.53, 8.07, 26.32], [2.03, 2.65, 45.31], [5.43, 2.65, 45.31], [7.47, 4.16, 45.1], [3.73, 3.76, 44.97], [5.19, 5.28, 44.72], [2.27, 5.28, 44.72], [5.63, 1.29, 43.29], [1.82, 1.29, 43.3], [5.5, 6.53, 43.14], [1.95, 6.52, 43.14], [7.48, 2.95, 43.25], [3.72, 0.11, 43.16], [3.73, 7.49, 43.27], [7.48, 6.25, 43.61], [3.73, 3.09, 43.13], [7.48, 10.37, 43.2], [5.33, 5.26, 41.61], [5.91, 7.95, 41.65], [1.55, 7.95, 41.65], [2.12, 5.26, 41.61], [3.72, 9.3, 41.38], [7.48, 3.81, 41.16], [3.72, 3.91, 41.21], [7.48, 9.32, 41.39], [2.16, 2.65, 40.92], [1.52, 10.6, 40.9], [5.93, 10.61, 40.9], [5.29, 2.65, 40.92], [1.85, 6.62, 39.34], [5.6, 6.62, 39.35], [1.85, 1.31, 39.34], [5.6, 1.31, 39.34], [3.73, 7.96, 39.35], [7.48, 5.27, 39.34], [7.48, 2.19, 39.34], [3.73, 0.44, 39.35], [7.48, 8.43, 39.34], [3.72, 4.81, 39.34], [1.54, 10.6, 37.74], [2.17, 2.63, 37.74], [5.29, 2.63, 37.74], [5.91, 10.61, 37.73], [7.48, 3.96, 37.41], [3.73, 9.27, 37.41], [7.48, 9.27, 37.41], [3.73, 3.97, 37.41], [5.91, 7.93, 37.09], [5.29, 5.3, 37.09], [2.16, 5.3, 37.09], [1.54, 7.94, 37.08], [5.6, 1.31, 35.48], [1.85, 1.31, 35.48], [5.6, 6.62, 35.48], [1.85, 6.61, 35.48], [7.48, 2.66, 35.48], [3.72, 10.58, 35.48], [3.72, 7.49, 35.47], [7.48, 5.74, 35.48], [3.73, 3.12, 35.48], [7.48, 10.12, 35.48], [5.29, 5.3, 33.87], [5.92, 7.93, 33.87], [1.54, 7.93, 33.87], [2.16, 5.3, 33.87], [3.73, 9.27, 33.55], [7.48, 3.96, 33.54], [3.72, 3.96, 33.54], [7.48, 9.27, 33.55], [2.16, 2.63, 33.22], [1.54, 10.6, 33.22], [5.91, 10.6, 33.22], [5.29, 2.63, 33.22], [1.85, 6.62, 31.61], [5.6, 6.62, 31.61], [1.85, 1.31, 31.61], [5.6, 1.31, 31.61], [3.73, 7.96, 31.61], [7.48, 5.27, 31.61], [7.48, 2.19, 31.61], [3.73, 0.44, 31.62], [7.48, 8.43, 31.61], [3.72, 4.81, 31.61], [1.53, 10.61, 30.03], [2.16, 2.64, 30.02], [5.29, 2.65, 30.05], [5.93, 10.6, 30.03], [7.45, 3.96, 29.67], [3.73, 9.27, 29.67], [7.48, 9.27, 29.68], [3.73, 3.95, 29.68], [5.91, 7.94, 29.38], [5.28, 5.31, 29.39], [2.17, 5.31, 29.4], [1.55, 7.94, 29.41], [5.59, 1.29, 27.66], [1.84, 1.34, 27.75], [5.6, 6.62, 27.76], [1.85, 6.59, 27.8], [7.45, 2.69, 27.72], [3.69, 10.57, 27.76], [3.73, 7.53, 27.75], [7.48, 5.75, 27.82], [3.73, 3.07, 27.77], [7.49, 10.16, 27.76], [5.27, 5.24, 26.28], [2.17, 5.26, 26.27], [7.48, 4.05, 25.78], [3.73, 3.96, 25.85], [2.17, 2.59, 25.52], [5.28, 2.62, 25.47]], "relaxed_positions_A": [[5.67, 8.4, 6.6], [1.16, 7.92, 6.53], [3.98, 9.72, 6.92], [7.35, 9.35, 7.08], [1.33, 0.12, 7.28], [5.92, 0.25, 7.34], [1.62, 6.99, 8.35], [5.4, 6.33, 9.03], [1.73, 1.24, 8.88], [5.66, 1.37, 8.99], [3.43, 8.52, 8.59], [7.38, 5.56, 8.95], [7.47, 2.26, 8.9], [3.71, 0.93, 8.47], [0.13, 8.5, 8.91], [4.08, 4.67, 8.8], [1.6, 10.59, 10.45], [2.17, 2.69, 10.28], [5.25, 2.57, 10.53], [5.96, 10.57, 10.39], [0.25, 4.08, 10.62], [3.64, 9.12, 10.82], [7.49, 9.26, 10.8], [3.76, 3.96, 10.69], [5.96, 7.95, 11.11], [5.23, 5.38, 11.07], [2.2, 5.23, 11.13], [1.6, 8.02, 11.14], [5.63, 1.33, 12.63], [1.88, 1.33, 12.63], [5.63, 6.63, 12.63], [1.88, 6.63, 12.63], [0.0, 2.65, 12.63], [3.75, 0.0, 12.63], [3.75, 7.49, 12.63], [0.0, 5.77, 12.63], [3.75, 3.12, 12.63], [0.0, 10.15, 12.63], [5.3, 5.31, 14.18], [5.95, 7.96, 14.18], [1.55, 7.96, 14.18], [2.2, 5.31, 14.18], [3.75, 9.28, 14.5], [0.0, 3.98, 14.5], [3.75, 3.98, 14.5], [0.0, 9.28, 14.5], [2.2, 2.65, 14.83], [1.55, 0.0, 14.83], [5.95, 0.0, 14.83], [5.3, 2.65, 14.83], [1.88, 6.63, 16.38], [5.63, 6.63, 16.38], [1.88, 1.33, 16.38], [5.63, 1.33, 16.38], [3.75, 7.96, 16.38], [0.0, 5.31, 16.38], [0.0, 2.19, 16.38], [3.75, 0.46, 16.38], [0.0, 8.42, 16.38], [3.75, 4.84, 16.38], [1.55, 0.0, 17.93], [2.2, 2.65, 17.93], [5.3, 2.65, 17.93], [5.95, 0.0, 17.93], [0.0, 3.98, 18.25], [3.75, 9.28, 18.25], [0.0, 9.28, 18.25], [3.75, 3.98, 18.25], [5.95, 7.96, 18.58], [5.3, 5.31, 18.58], [2.2, 5.31, 18.58], [1.55, 7.96, 18.58], [5.79, 1.1, 20.11], [2.03, 1.54, 20.14], [5.62, 6.64, 20.13], [1.89, 6.64, 20.11], [0.03, 2.67, 20.14], [3.79, 0.03, 20.14], [3.76, 7.48, 20.08], [0.01, 5.78, 20.13], [3.63, 3.15, 20.13], [7.39, 10.06, 20.15], [5.3, 5.19, 21.58], [6.03, 7.84, 21.77], [1.54, 7.95, 21.69], [2.3, 5.38, 21.7], [3.58, 9.43, 22.14], [7.2, 3.98, 22.0], [3.74, 3.94, 22.03], [7.49, 9.25, 22.04], [2.28, 2.55, 22.32], [1.55, 10.52, 22.45], [6.0, 10.63, 22.34], [5.32, 2.69, 22.42], [2.05, 6.4, 23.69], [5.81, 6.94, 23.98], [1.86, 1.34, 23.93], [5.65, 1.29, 23.93], [3.7, 8.0, 23.91], [7.48, 5.37, 23.86], [0.0, 2.18, 23.9], [3.75, 0.48, 23.84], [7.4, 8.5, 23.95], [3.6, 4.74, 23.9], [1.58, 10.57, 25.47], [6.01, 0.06, 25.51], [3.44, 9.15, 25.91], [7.48, 9.33, 25.86], [6.07, 7.89, 26.17], [1.52, 8.07, 26.31], [2.03, 2.64, 45.32], [5.43, 2.64, 45.33], [7.47, 4.15, 45.12], [3.72, 3.75, 44.98], [5.19, 5.28, 44.74], [2.26, 5.28, 44.74], [5.63, 1.28, 43.3], [1.81, 1.28, 43.31], [5.5, 6.52, 43.15], [1.95, 6.52, 43.15], [7.47, 2.94, 43.26], [3.72, 0.1, 43.17], [3.72, 7.49, 43.28], [7.48, 6.24, 43.63], [3.73, 3.08, 43.14], [7.47, 10.36, 43.21], [5.33, 5.25, 41.63], [5.9, 7.94, 41.67], [1.54, 7.94, 41.67], [2.12, 5.26, 41.63], [3.72, 9.3, 41.4], [7.47, 3.8, 41.17], [3.72, 3.91, 41.23], [7.48, 9.31, 41.4], [2.15, 2.64, 40.93], [1.52, 10.59, 40.91], [5.93, 10.6, 40.92], [5.29, 2.64, 40.93], [1.85, 6.61, 39.36], [5.6, 6.61, 39.36], [1.85, 1.3, 39.36], [5.6, 1.3, 39.36], [3.72, 7.96, 39.36], [7.47, 5.26, 39.36], [7.47, 2.18, 39.36], [3.72, 0.43, 39.36], [7.48, 8.42, 39.36], [3.72, 4.8, 39.36], [1.54, 10.6, 37.75], [2.17, 2.62, 37.75], [5.29, 2.62, 37.75], [5.91, 10.6, 37.75], [7.48, 3.96, 37.43], [3.72, 9.26, 37.43], [7.47, 9.26, 37.43], [3.73, 3.96, 37.43], [5.91, 7.92, 37.1], [5.29, 5.29, 37.1], [2.16, 5.29, 37.1], [1.54, 7.93, 37.1], [5.6, 1.31, 35.49], [1.85, 1.3, 35.49], [5.6, 6.61, 35.49], [1.85, 6.61, 35.49], [7.48, 2.65, 35.49], [3.72, 10.57, 35.49], [3.72, 7.48, 35.49], [7.48, 5.73, 35.5], [3.72, 3.11, 35.49], [7.47, 10.11, 35.49], [5.29, 5.29, 33.89], [5.92, 7.92, 33.89], [1.54, 7.93, 33.89], [2.16, 5.29, 33.88], [3.72, 9.26, 33.56], [7.47, 3.96, 33.56], [3.72, 3.96, 33.56], [7.48, 9.26, 33.56], [2.16, 2.62, 33.24], [1.54, 10.6, 33.24], [5.91, 10.6, 33.24], [5.29, 2.62, 33.23], [1.85, 6.61, 31.63], [5.6, 6.61, 31.63], [1.85, 1.3, 31.63], [5.6, 1.3, 31.63], [3.72, 7.96, 31.63], [7.47, 5.26, 31.63], [7.47, 2.18, 31.62], [3.72, 0.43, 31.63], [7.48, 8.42, 31.63], [3.72, 4.8, 31.63], [1.53, 10.6, 30.03], [2.15, 2.63, 30.02], [5.29, 2.63, 30.04], [5.92, 10.6, 30.02], [7.45, 3.94, 29.69], [3.73, 9.27, 29.69], [7.48, 9.26, 29.7], [3.73, 3.95, 29.71], [5.91, 7.93, 29.37], [5.28, 5.3, 29.38], [2.17, 5.3, 29.39], [1.55, 7.93, 29.4], [5.59, 1.28, 27.7], [1.84, 1.34, 27.78], [5.61, 6.61, 27.77], [1.84, 6.59, 27.8], [7.45, 2.68, 27.73], [3.68, 10.54, 27.73], [3.73, 7.51, 27.72], [7.48, 5.72, 27.79], [3.72, 3.07, 27.77], [7.48, 10.15, 27.76], [5.27, 5.25, 26.25], [2.17, 5.28, 26.22], [7.47, 4.04, 25.8], [3.73, 3.95, 25.86], [2.16, 2.59, 25.51], [5.28, 2.62, 25.46]], "largest_force_eV_per_A": 0.068}, "notes_on_the_results": {"warnings": ["Bi₂Sn₂O₇'s bare levels, and so the dipole, are those of its partly filled plane, and may be far from a real surface's. So may the line-up, where the crystals hardly bond.", "La₂Zr₂O₇'s bare levels, and so the dipole, are those of its partly filled plane, and may be far from a real surface's. So may the line-up, where the crystals hardly bond.", "The comparison with measurements had no search of the whole zone, and took every spin–orbit shift from r²SCAN, so it doesn't test how the edges of Bi₂Sn₂O₇ are found here."]}, "run_times": ["structure search with the learned potential PET-MAD and D3 (220 atoms): 826 s on 16 vCPUs (AMD EPYC).", "r²SCAN+rVV10 potentials and edges of a bulk crystal in our DFT code, 2 runs (22 atoms): 9 to 18 s each on 16 vCPUs (AMD EPYC).", "HSE06 band edges of a bulk crystal in our DFT code, 2 runs (22 atoms): 12 to 13 s each on 60 vCPUs (AMD EPYC).", "r²SCAN+rVV10 relaxation of a slab in our DFT code, 3 runs (110 to 220 atoms): 60 to 718 s each on 16 vCPUs (AMD EPYC, Intel Xeon).", "r²SCAN+rVV10 single point of a slab in our DFT code, 3 runs (110 to 220 atoms): 56 to 228 s each on 16 vCPUs (AMD EPYC, Intel Xeon).", "HSE06 band edges of Bi₂Sn₂O₇, at listed points and over the zone, in our DFT code (22 atoms): 24 s on 16 vCPUs (AMD EPYC).", "HSE06 band edges of Bi₂Sn₂O₇ over the zone, without and with spin–orbit coupling, each started from r²SCAN, in our DFT code (22 atoms): 488 s on 16 vCPUs (Intel Xeon).", "HSE06 band edges of La₂Zr₂O₇, at listed points and over the zone, in our DFT code (22 atoms): 28 s on 16 vCPUs (AMD EPYC)."]}